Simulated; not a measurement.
{"reaction": "RuH3F2 + SiH4 → RuH4F + SiH3F", "what": "Exchange of ligands in the gas: F on Ru changes places with H on the Si of SiH4.", "about": "One reaction of two uncharged molecules in the gas. The first is a precursor for atomic layer or chemical vapour deposition, a fragment of one or the product of its earlier exchanges, and the other a co-reactant, etchant, by-product or radical that it may meet. Such reactions run where doses overlap, and are only analogues of those on a surface. The reaction was listed by rule, so the same pair may react faster in another way, and its molecules may never have been made. Each is taken as a monomer, though some, such as BH3 and many of Al's, dimerise. Formulas show which atoms are joined, and no multiple bonds.", "method": {"program": "PySCF 2.15.1, in Gaussian basis sets with density fitting. Elements beyond Kr have scalar-relativistic core potentials, and lighter ones no relativity.", "search": "The learned potential OrbMol-v2 searched each molecule's shapes, conformers and spins. It sought the path from random guesses with the bonds half made, and by drawing the free molecules together, and followed each saddle down on both sides. Isomers of one complex are taken to interconvert freely.", "structures": "The lowest few forms of each molecule and the lowest path's saddles were relaxed in ωB97X-D3(BJ), in def2-TZVP with def2-SVP on C and H. So were that path's intermediates, and the reactants' complex and the deepest one where the potential binds them by over 34 kJ/mol, in one whole spin. That functional also gave the harmonic vibrations (by finite differences), the dipoles, the Mayer bond orders and the Hirshfeld charges, whose free atoms are spherical, spin-restricted Hartree–Fock ones.", "energies": "Single points on those structures in def2-TZVPD, with no counterpoise correction. ωB97M-V is the main method, and each molecule has the spin that is lowest in it. Open shells are unrestricted, and so is a singlet saddle, pair's complex or molecule with a partly filled d shell, where ωB97X-D3(BJ) finds that lower. Those states were tested for stability only in that functional, from which the others start. The d⁰ molecules of Cr, Ru and Os were tested too, unless a doubt says otherwise, but are taken as open shells only where all four functionals prefer that by 8 kJ/mol or more, since exact exchange favours it. Other singlet molecules are restricted and untested. r²SCAN has no exact exchange, and usually puts barriers too low. Spin–orbit coupling is left out, but for the levels of free O, OH and halogen atoms, which are from separate first-order PBE0 runs in our DFT code.", "CCSD(T)": "On restricted Hartree–Fock orbitals with a frozen core, in def2-TZVPP, plus MP2's change on going to def2-QZVPP. It isn't extrapolated to a complete basis. Transition metals' outer s and p shells, and the d shells of Ga to Br and In to I, are correlated in these valence bases with no counterpoise correction, which overbinds their saddles and complexes (by up to 26 kJ/mol, or 39%, in a few tests in MP2).", "thermal_terms": "Ideal gases at 1 bar, of rigid rotors with unscaled harmonic vibrations, each in one conformer. The entropy of modes under about 100 cm⁻¹ is damped by Grimme's formula. All the methods share these terms."}, "known_errors": ["Against measurements on small molecules, ωB97M-V missed three of our five marks. Its reaction enthalpies are off by 7 kJ/mol on average (8%) in 27 cases with no transition metal, which passed, and by 20 (24%) in 14 with one, which missed. Its 16 rates of abstraction are off threefold on average, which passed. Its 12 other rates are off twentyfold, and their changes between like cases by 106%, which missed. The worst are its only two of transition metals: Ti(NMe2)4 with NH3 is ten million times too slow, for no known reason, and Fe(CO)4 with H2, which changes spin, 20,000 times too fast. Its 20 activation energies are off by 7 kJ/mol (42%), which missed. In that order CCSD(T), which lacks that Ti case, is off by 6%, 16%, elevenfold, eightfold and 21%. Four more cases have no calculated rate. Nearly all the rates are of silanes and germanes, and none is of Mo, W, Ru, Rh or Ir, nor of an exchange between centres, a silylation, an addition to an oxo or a transfer of O.", "In 47 random cases with a rate, most of them small, a separate search from other random starts gave one over ten times higher in 1 (2%), by 300,000 times, and over ten times lower in 2.", "DFT refines only the potential's lowest saddle for a stage, unless that fails. "], "molecules": {"RuH3F2": {"spin": "doublet", "reacting_bonds": ["Ru–F 1.89 Å, order 0.75"], "charges_e": ["Ru +0.59"], "dipole_D": 1.13, "symmetry_number": 1}, "SiH4": {"spin": "singlet", "reacting_bonds": ["Si–H 1.48 Å, order 0.96"], "charges_e": ["Si +0.29"], "dipole_D": 0.0, "symmetry_number": 12}, "RuH4F": {"spin": "doublet", "reacting_bonds": ["Ru–H 1.55 Å, order 0.90"], "charges_e": ["Ru +0.44"], "dipole_D": 1.91, "symmetry_number": 4}, "SiH3F": {"spin": "singlet", "reacting_bonds": ["Si–F 1.61 Å, order 1.06"], "charges_e": ["Si +0.43"], "dipole_D": 1.32, "symmetry_number": 3}}, "reaction_enthalpy_at_298_K_kJ_mol": {"ωB97M-V": -126.0, "PW6B95-D3(BJ)": -122.0, "PBE0-D3(BJ)": -125.9, "r²SCAN-D4": -121.9, "CCSD(T)": -146.7, "range": "24.8 kJ/mol, 19% of their mean size", "signs": "agree"}, "of_which_zero_point_kJ_mol": -1.6, "reaction_entropy_at_298_K_J_mol_K": 13.8, "ωB97M-V_reaction_free_energy_at_1_bar_kJ_mol": {"100 °C": -131.1, "200 °C": -132.5, "300 °C": -133.8, "400 °C": -135.2}, "paths": [{"whole_spin": "doublet", "tries": 240, "path": "None was found, which doesn't show that the reaction is slow."}], "run_times": ["search over shapes, conformers and spins, with the learned potential OrbMol-v2, 4 runs (5 to 6 atoms): 13 to 34 s each on 4 vCPUs (AMD EPYC, Intel Xeon).", "ωB97X-D3(BJ) relaxations and vibrations, and single points in four functionals, in PySCF, 2 runs (6 atoms): 609 to 764 s each on 16 vCPUs (AMD EPYC, Intel Xeon).", "ωB97X-D3(BJ) relaxations and vibrations, and single points in four functionals, in PySCF, 2 runs (5 atoms): 24 to 30 s each on 4 vCPUs (AMD EPYC).", "search for a reaction's path, with the learned potential OrbMol-v2, 2 runs (11 atoms): 123 to 373 s each on 16 vCPUs (AMD EPYC, Intel Xeon).", "CCSD(T) in a triple-zeta basis, and MP2 in that and a quadruple-zeta one, in PySCF, 2 runs (6 atoms): 236 to 357 s each on 8 vCPUs (AMD EPYC).", "CCSD(T) in a triple-zeta basis, and MP2 in that and a quadruple-zeta one, in PySCF, 2 runs (5 atoms): 18 to 38 s each on 4 vCPUs (AMD EPYC)."]}